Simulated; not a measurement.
{"title": "Ordered monolayers of R–PO(OH)₂ (R = octyl) on bare Ti(0001)", "method": "Plane-wave PAW DFT in VASP 6.6.1, at 0 K with no vibrations. rev-vdW-DF2 relaxed the structures, and r²SCAN+rVV10, optB88-vdW and BEEF-vdW are single points on those. The three vdW-DFs use VASP's recommended PAW datasets at 500 eV, and r²SCAN+rVV10 harder ones at 600 eV. The single points have real-space projectors, a dipole correction and on a metal a finer mesh of k-points than the relaxations. Smearing is Gaussian, of 0.15 eV on a metal and otherwise 0.03, and energies are extrapolated to none. At each density, rigid molecules with extended chains were packed from random starts, the learned potential PET-MAD-S with D3 relaxed and varied the best of those, and DFT relaxed the lowest few. The free molecule is the lowest of up to four conformers, with its chain extended. A second search on the potential began from the lowest arrangements of the heads and their protons that it had found with ethyl tails.", "known_errors": "This kind of calculation missed our marks against measured monolayers, each of which was compared at its measured density, or else at the one with the lowest energy per molecule. For 33 layers the change of work function was off by 0.5 to 0.6 eV (69 to 87%, by the functional), mostly too negative, which is about as poor as guessing one value. Only 8 of those were measured from a clean face, and there rev-vdW-DF2 was off by 0.4 eV (56%). The tilts of 22 were off by 23° (109%), mostly too large. The thicknesses of 13 were off by 18%, and the densities of 18 by 19%, both mostly too small. The energies are unchecked. A second, harder search of 55 random layers found a packing over 0.1 eV lower for 3 of them, by up to 0.3 eV (16%). It moved their changes of work function, which depend strongly on the packing, by about 0.14 eV (12%) on average, and by up to 1.6 eV. Finer k-points moved 16 layers' energies by at most 0.02 eV (0.3% on average). The layer is a perfect crystal with at most three molecules in its cell, on a flat face. So small a cell can space the heads unevenly, which overstates a layer's crowding. A real layer has disordered chains, domains and pinholes, and may rebuild the face, as thiolates do on Cu, Ag and Au by binding adatoms. The search started from the stated form of the head, with acidic protons free to move, so another form may be lower. No barrier to forming the layer, or to its falling apart, was calculated. The energies leave out the entropy that a gas loses on binding, and any solvent, so they don't by themselves say which density forms. ", "face": {"name": "bare Ti(0001)", "made": "The slab was cut from the bulk crystal, with 4 atomic layers. The lowest 2 are held at the bulk's places. It keeps the lattice constants of r²SCAN+rVV10, and was relaxed again in each layer's own cell.", "caveat": "This slab's lowest state is magnetic in r²SCAN+rVV10, and more weakly so in RPBE, which wasn't checked against a measurement. The values here are with no spin."}, "molecule": {"formula": "C₈H₁₉O₃P", "smiles": "OP(=O)(O)CCCCCCCC", "R": "octyl"}, "equation": "R–PO(OH)₂ → RPO₃H* + ½ H₂", "notation": "* marks what is on the face, and a negative energy is downhill from the clean face and the gas. A tilt is from the face's normal, and the thickness runs from the clean face's highest atom to each molecule's highest, both other than H, and is averaged over the cell's molecules. The change of work function is that of the vacuum level over the face, against that under the slab.", "layers": [{"molecules_per_nm²": 4.49, "area_per_molecule_Å²": 22.3, "molecules_in_the_cell": 1, "k_points": "9×9", "energy_of_the_equation_per_molecule_eV": {"rev-vdW-DF2": -4.45, "r²SCAN+rVV10": -4.8, "optB88-vdW": -4.87, "BEEF-vdW": -3.84}, "energy_per_area_in_rev-vdW-DF2_eV_per_nm²": -20.0, "change_of_work_function_eV": {"rev-vdW-DF2": -2.15, "r²SCAN+rVV10": -2.4, "optB88-vdW": -2.13, "BEEF-vdW": -2.05}, "work_function_of_the_clean_slab_eV": {"rev-vdW-DF2": 4.58, "r²SCAN+rVV10": 4.62, "optB88-vdW": 4.58, "BEEF-vdW": 4.54}, "tilt_of_each_tail_degrees": [36], "thickness_Å": 11.3, "gauche_bonds_within_the_cell's_tails": 0, "each_molecule's_bonds_to_the_face_Å": ["O–Ti 2.12, O–Ti 2.14, O–Ti 2.22, O–Ti 2.23"], "packings_relaxed_with_the_potential": 230, "DFT's_other_packings_above_it_eV_per_molecule": [0.04, 0.04, 0.39], "doubts": ["Some of these results are doubtful; see the notes after them."], "notes_on_the_results": {"doubts": ["A run with spin in rev-vdW-DF2, on the relaxations' k-points, kept 1.8 μB a cell, which the values leave out."]}}, {"molecules_per_nm²": 3.85, "area_per_molecule_Å²": 26.0, "molecules_in_the_cell": 2, "k_points": "4×8", "energy_of_the_equation_per_molecule_eV": {"rev-vdW-DF2": -4.38, "r²SCAN+rVV10": -4.71, "optB88-vdW": -4.79, "BEEF-vdW": -3.84}, "energy_per_area_in_rev-vdW-DF2_eV_per_nm²": -16.9, "change_of_work_function_eV": {"rev-vdW-DF2": -2.07, "r²SCAN+rVV10": -2.33, "optB88-vdW": -2.05, "BEEF-vdW": -1.99}, "work_function_of_the_clean_slab_eV": {"rev-vdW-DF2": 4.59, "r²SCAN+rVV10": 4.62, "optB88-vdW": 4.58, "BEEF-vdW": 4.53}, "tilt_of_each_tail_degrees": [45, 43], "thickness_Å": 10.3, "gauche_bonds_within_the_cell's_tails": 0, "each_molecule's_bonds_to_the_face_Å": ["O–Ti 2.07, O–Ti 2.17, O–Ti 2.20, O–Ti 2.34", "O–Ti 2.09, O–Ti 2.15, O–Ti 2.20, O–Ti 2.34"], "packings_relaxed_with_the_potential": 240, "DFT's_other_packings_above_it_eV_per_molecule": [0.0, 0.38], "doubts": ["Some of these results are doubtful; see the notes after them."], "notes_on_the_results": {"doubts": ["Another packing fell 2.20 eV a molecule lower in rev-vdW-DF2, as its O–P bond parted, so this layer may not last.", "A run with spin in rev-vdW-DF2, on the relaxations' k-points, kept 3.5 μB a cell, which the values leave out."]}}, {"molecules_per_nm²": 3.37, "area_per_molecule_Å²": 29.7, "molecules_in_the_cell": 1, "k_points": "7×8", "energy_of_the_equation_per_molecule_eV": {"rev-vdW-DF2": -4.46, "r²SCAN+rVV10": -4.78, "optB88-vdW": -4.85, "BEEF-vdW": -3.96}, "energy_per_area_in_rev-vdW-DF2_eV_per_nm²": -15.0, "change_of_work_function_eV": {"rev-vdW-DF2": -1.87, "r²SCAN+rVV10": -2.11, "optB88-vdW": -1.87, "BEEF-vdW": -1.79}, "work_function_of_the_clean_slab_eV": {"rev-vdW-DF2": 4.58, "r²SCAN+rVV10": 4.62, "optB88-vdW": 4.58, "BEEF-vdW": 4.53}, "tilt_of_each_tail_degrees": [50], "thickness_Å": 9.4, "gauche_bonds_within_the_cell's_tails": 0, "each_molecule's_bonds_to_the_face_Å": ["O–Ti 2.06, O–Ti 2.17, O–Ti 2.21, O–Ti 2.36"], "packings_relaxed_with_the_potential": 236, "DFT's_other_packings_above_it_eV_per_molecule": [0.05, 0.05], "doubts": ["Some of these results are doubtful; see the notes after them."], "notes_on_the_results": {"doubts": ["Another packing fell 2.05 eV a molecule lower in rev-vdW-DF2, as an acidic H went to a metal atom, or came free, so this layer may not last.", "A run with spin in rev-vdW-DF2, on the relaxations' k-points, kept 2.5 μB a cell, which the values leave out."]}}], "between_the_densities": {"molecules_per_nm²_with_the_lowest_energy_per_molecule": {"rev-vdW-DF2": 3.37, "r²SCAN+rVV10": 4.49, "optB88-vdW": 4.49, "BEEF-vdW": 3.37}, "one_density_is_within_0.05_eV_of_the_lowest_in_every_method": true, "energy_of_each_added_molecule_eV": {"from 3.37 to 3.85 per nm²": {"rev-vdW-DF2": -3.8, "r²SCAN+rVV10": -4.2, "optB88-vdW": -4.3, "BEEF-vdW": -3.0}, "from 3.85 to 4.49 per nm²": {"rev-vdW-DF2": -4.8, "r²SCAN+rVV10": -5.3, "optB88-vdW": -5.3, "BEEF-vdW": -3.8}}, "note": "An added molecule's energy is a small difference between two layers, which magnifies their errors several times."}, "structure_of_one_layer": {"molecules_per_nm²": 4.49, "cell_Å": [[4.391, 2.535, 0.0], [-4.391, 2.535, 0.0], [0.0, 0.0, 42.0]], "atoms_Å": ["Ti 0.00 1.69 1.00 held", "Ti 1.46 0.85 3.31 held", "Ti -0.11 1.69 5.63", "Ti -2.96 3.43 7.66", "Ti 2.93 1.69 1.00 held", "Ti 0.00 3.38 3.31 held", "Ti -1.34 4.30 5.65", "Ti -0.13 3.27 7.81", "Ti -2.93 1.69 1.00 held", "Ti -1.46 0.85 3.31 held", "Ti 1.54 4.06 5.76", "Ti 2.95 3.30 8.28", "O 2.38 8.83 10.27", "P 1.14 9.69 10.53", "O 0.30 9.90 9.21", "O 1.47 11.13 11.11", "C 0.09 8.93 11.75", "C 0.74 8.51 13.07", "C -0.22 7.61 13.85", "C 0.32 7.08 15.18", "C -0.66 6.13 15.86", "C -0.18 5.58 17.20", "C -1.19 4.63 17.84", "C -0.74 4.07 19.19", "H 1.75 11.76 10.38", "H -0.34 8.04 11.25", "H -0.75 9.63 11.92", "H 1.02 9.40 13.67", "H 1.67 7.95 12.87", "H -0.49 6.76 13.20", "H -1.17 8.17 14.04", "H 0.56 7.93 15.85", "H 1.28 6.56 15.00", "H -1.63 6.65 16.00", "H -0.88 5.29 15.17", "H 0.78 5.05 17.06", "H 0.02 6.42 17.89", "H -1.40 3.79 17.14", "H -2.16 5.16 17.96", "H -1.48 3.38 19.61", "H -0.58 4.89 19.92", "H 0.21 3.53 19.09"]}, "run_times": ["rev-vdW-DF2 relaxation of a molecule in VASP, with the learned potential PET-MAD-S choosing the steps, 4 runs (31 atoms): 406 to 775 s each on 32 vCPUs (AMD EPYC).", "single points of a molecule in VASP, in rev-vdW-DF2, optB88-vdW, BEEF-vdW (31 atoms): 419 s on 32 vCPUs (AMD EPYC).", "single points of a molecule in VASP, in r²SCAN+rVV10 (31 atoms): 472 s on 32 vCPUs (AMD EPYC).", "rev-vdW-DF2 relaxation of a molecule in VASP, with the learned potential PET-MAD-S choosing the steps (2 atoms): 160 s on 8 vCPUs (AMD EPYC).", "single points of a molecule in VASP, in rev-vdW-DF2, optB88-vdW, BEEF-vdW (2 atoms): 206 s on 8 vCPUs (AMD EPYC).", "single points of a molecule in VASP, in r²SCAN+rVV10 (2 atoms): 183 s on 8 vCPUs (AMD EPYC).", "search over packings with the learned potential PET-MAD-S and D3, 12 runs (24 to 46 atoms): 139 to 395 s each on 16 vCPUs (AMD EPYC).", "rev-vdW-DF2 relaxation in VASP, with the learned potential PET-MAD-S choosing the steps, 15 runs (12 to 46 atoms): 787 to 6,718 s each on 16 vCPUs (AMD EPYC, Intel Xeon).", "single points in VASP, in rev-vdW-DF2, optB88-vdW, BEEF-vdW, 5 runs (12 to 46 atoms): 2,045 to 6,093 s each on 16 vCPUs (AMD EPYC, Intel Xeon).", "single points in VASP, in r²SCAN+rVV10, 6 runs (12 to 88 atoms): 3,545 to 16,488 s each on 32 vCPUs (AMD EPYC, Intel Xeon).", "single points in VASP, in rev-vdW-DF2, with spin, 2 runs (42 to 46 atoms): 1,308 to 1,502 s each on 16 vCPUs (AMD EPYC).", "search over packings with the learned potential PET-MAD-S and D3, 6 runs (52 to 88 atoms): 330 to 729 s each on 32 vCPUs (AMD EPYC, Intel Xeon).", "rev-vdW-DF2 relaxation in VASP, with the learned potential PET-MAD-S choosing the steps, 5 runs (88 atoms): 1,989 to 30,979 s each on 32 vCPUs (AMD EPYC, Intel Xeon).", "single points in VASP, in rev-vdW-DF2, optB88-vdW, BEEF-vdW (88 atoms): 4,473 s on 32 vCPUs (Intel Xeon).", "single points in VASP, in rev-vdW-DF2, with spin (88 atoms): 1,898 s on 32 vCPUs (AMD EPYC)."]}